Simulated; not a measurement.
{"material": "I4/mcm Mo₅Si₃(100) on Fd-3m ZnAl₂S₄(100)", "family": "metals on semiconductors and insulators", "design": {"substrate": "ZnAl2S4", "film": "Mo5Si3", "fit": 1}, "method": "One abrupt interface between two stoichiometric slabs in vacuum, at 0 K, with the film strained to the substrate. Indices are on the axes of each space group's standard setting. Each crystal was relaxed beforehand in r²SCAN+rVV10 in VASP. The learned potential PET-MAD ranked its faces and endings, and with D3 chose the arrangement, and but for magnetic metals and some other magnets set the film's thinning and inner displacements and each slab's far face, which DFT holds as they are. r²SCAN+rVV10 in our DFT code (PAW, 480 eV, dipole correction) relaxed up to 6 Å on each side of the interface, and the same atoms of each slab alone, for up to three pairs of endings. The values are those of the pair with the highest work of separation less the cost of its two cuts, which is the potential's. That pair's bare substrate is then looked up in a table, made once beforehand, of the slabs that this library's calculations relaxed for the same cut of that face. The lowest in the same cell and on the same k-mesh is taken, unless one on another mesh, or in a smaller cell that tiles this one, is clearly lower. Any with more paired anions is passed over. The table's slab is run as it stands, in this cell and on this k-mesh, and here it's 0.07 J/m² lower than the search's own. So the work of separation, the substrate's bare levels and the dipole are that slab's. The bare film is the search's own, and may not be its lowest. The field that carries the joined cell's band edges to the interface is still fitted with the search's own slab. Band edges are those of the unstrained bulk crystals in HSE06, plus any spin–orbit shift, lined up by the atoms' potentials in each slab's middle, and followed to the interface along any field there. The spin–orbit shifts of ZnAl₂S₄ are from r²SCAN in VASP.", "check_against_measurements": {"summary": "The barriers were compared with published measurements on 249 pairs, whatever face was measured and with a pair's two barriers related by its measured gap, and were 0.45 eV off for electrons and 0.53 for holes (root mean square), with the largest misses on wide gaps. Their differences between two substrates under one metal beat predicting none, though for electrons only narrowly without the gaps of over 5 eV, but those between two metals on one substrate didn't: they were 0.44 eV off against 0.38, though 70% of those measured at 0.2 eV or more had the right sign. The works were compared with those of 62 pairs, mostly from liquid drops on ceramics or glass and then raised by 28% (the median by which the solid metals' calculated surface energies exceed their liquids' measured surface tensions), and were 0.76 J/m² too high on average, most of all on nitrides, SiC and diamond, and their differences were worse than predicting none (1.04 against 0.54 J/m²). The dipole is unchecked. Where two metals' barriers were calculated to differ by 0.65 eV or more, the measured difference was typically a third of that, so a ranking of metals is the calculation's, and may not hold in real contacts. The 25 electron barriers that were calculated at 0.6 eV or less, with 1.5 eV or more for holes, were 0.5 eV too low on average. About a fifth of the library was added after this comparison: most of its magnets, ordered alloys and semimetals, every crystal of over 24 atoms, and those with Pr, Nd or a noble gas. Eleven electron barriers with those metals, seven of them Cr's, were then 0.77 eV off, or 0.43 without Cr on BN, which was 2.2 eV too low. Three more were stopped unfinished.", "properties": {"electron barrier": {"bar": "missed, with an error in a change of substrate of 0.63 eV, against a bar of 0.40 and 1.31 for predicting no change", "least_change_taken_as_resolved": "0.65 eV"}, "hole barrier": {"bar": "missed, with an error in a change of substrate of 0.80 eV, against a bar of 0.40 and 1.71 for predicting no change", "least_change_taken_as_resolved": "0.8 eV"}}, "failed": {"a barrier's change between two metals on one substrate": "an error of 0.44 eV, against a bar of 0.40 and 0.38 for predicting no change", "work of separation": "an error in a change of 1.04 J/m², against a bar of 0.45 and 0.54 for predicting no change"}}, "known_limit": "Against measurements of liquid metals on crystals with a gap, this method's works of separation did worse than predicting no change. They are those of ideal, clean faces, and can be many times the measured ones, above all on diamond, SiC and nitrides. Our DFT code often warns that a k-mesh, which is shifted off Γ, lacks the crystal's symmetry. For 107 bulk crystals with that warning, the HSE06 gaps were within 0.1 eV of VASP's. Its effect on the slabs is untested.", "warnings": ["Nothing tests how far the two crystals would react in time, or whether this interface could be grown. Other faces, endings or oxygen contents can give very different values."], "caution": "Some of these results are doubtful; see the notes after them.", "substrate": {"formula": "ZnAl2S4", "space_group": "Fd-3m", "lattice_lengths_A": [9.982, 9.982, 9.982], "face": "(100)", "cells_in_the_ending": 1, "outer_planes_before_relaxing": "AlS₂, Zn at 1.3 Å, Al₂S₄ at 2.6 Å (the cut goes through a plane of Al₂S₄, and leaves it partly filled, with AlS₂)", "on_the_relaxed_bare_face": "each element's outermost atom lies at a depth of 0.0 Å for S, 0.9 Å for Zn and 1.0 Å for Al", "hse06_gap_eV": 3.41, "r2scan_rvv10_gap_without_spin_orbit_coupling_eV": 2.87, "spin_orbit_coupling_included": true, "bare_ionisation_energy_eV": 8.06, "bare_electron_affinity_eV": 4.65}, "film": {"formula": "Mo5Si3", "space_group": "I4/mcm", "lattice_lengths_A": [9.634, 9.634, 4.892], "face": "(100)", "cells_in_the_ending": 1, "outer_planes_before_relaxing": "Mo₂, Mo₂Si₂ at 0.7 Å, Mo₂ at 1.5 Å, Si₂ at 2.4 Å", "on_the_relaxed_bare_face": "each element's outermost atom lies at a depth of 0.0 Å for Mo and 0.1 Å for Si", "note": "The lattice lengths are the unstrained crystal's, and the bare levels the strained film's.", "bare_work_function_eV": 4.34}, "fit": "2 cells of Mo₅Si₃(100) on 2 of ZnAl₂S₄(100), with [010] along [001], in 99.6 Å² and 208 atoms; the film is strained by +3.6% and +2.0% in the plane and −1.6% along its normal", "values": {"electron_barrier_eV": 1.14, "hole_barrier_eV": 2.27, "work_of_separation_J_per_m2": 2.03, "shortest_distance_across_A": 2.37, "interface_dipole_eV": -1.45}, "standard_errors": {}, "definitions": {"electron_barrier_eV": "The substrate's conduction edge less the Fermi level.", "hole_barrier_eV": "The Fermi level less the substrate's valence edge.", "work_of_separation_J_per_m2": "The energy to part the interface into two relaxed slabs, with the film still strained.", "shortest_distance_across_A": "The shortest distance between an atom of the substrate and one of the film.", "interface_dipole_eV": "How far joining raises the film's levels against the substrate's, from where a common vacuum level puts them."}, "search": ["the learned potential PET-MAD, with D3's dispersion, relaxed 96 placings of 3 pairs of endings, and has a work of separation of 2.21 J/m² for this one, against its own bare slabs", "ZnAl₂S₄ ends, before relaxing and in one cell of its face, in AlS₂, Zn at 1.3 Å, Al₂S₄ at 2.6 Å (the cut goes through a plane of Al₂S₄, and leaves it partly filled, with AlS₂)", "Mo₅Si₃ ends, before relaxing and in one cell of its face, in Mo₂, Mo₂Si₂ at 0.7 Å, Mo₂ at 1.5 Å, Si₂ at 2.4 Å"], "other_endings": ["with Mo₅Si₃ ending in Si₂, Mo₂ at 0.5 Å, Mo₂ at 1.0 Å, Si₂ at 1.6 Å, the search's own cells rank 0.29 J/m² behind in the same DFT, and that pair was taken no further", "with Mo₅Si₃ ending in Mo₂, Si₂ at 1.0 Å, Mo₂ at 1.9 Å, Mo₂Si₂ at 2.7 Å, the search's own cells rank 0.49 J/m² behind in the same DFT, and that pair was taken no further"], "bonding": "shortest distance across 2.37 Å (Mo–S, the film's atom first); contacts within 1.17 times their covalent radii and 0.7 Å of both atoms' shortest: Mo–S 15.1 per nm² at 2.37–2.86 Å, Si–Al 1.0 per nm² at 2.52 Å, Mo–Al 7.0 per nm² at 2.57–3.11 Å, Mo–Zn 2.0 per nm² at 2.58–2.66 Å", "structure": {"cell_A": [[7.058, 7.058, 0.0], [-7.058, 7.058, 0.0], [0.0, 0.0, 48.0]], "symbols": "S Al S Zn S S Al Al S S Zn S S Al Al S S Zn S S Al Al S S Zn S S Al Al S S Zn S S Al Al S S Zn S S Al Al S S Zn S S Al Al S S Zn S Al S S Al S Zn S S Al Al S S Zn S S Al Al S S Zn S S Al Al S S Zn S S Al Al S S Zn S S Al Al S S Zn S S Al Al S S Zn S S Al Al S S Zn S Al S Si Si Mo Mo Mo Mo Si Si Mo Mo Mo Mo Si Si Mo Mo Si Si Mo Mo Mo Mo Si Si Mo Mo Mo Mo Si Si Mo Mo Si Si Mo Mo Mo Mo Si Si Mo Mo Mo Mo Si Si Mo Mo Si Si Mo Mo Mo Mo Si Si Mo Mo Mo Mo Si Si Mo Mo Si Si Mo Mo Mo Mo Si Si Mo Mo Mo Mo Si Si Mo Mo Si Si Mo Mo Mo Mo Si Si Mo Mo Mo Mo Si Si Mo Mo", "substrate_atoms": 112, "positions_from_the_learned_potential_A": [[-0.55, 1.68, 6.55], [5.41, 7.12, 7.42], [4.13, 5.44, 6.99], [-0.07, 2.8, 8.4], [1.98, 7.12, 9.24], [5.21, 7.16, 9.67], [-3.62, 8.8, 9.84], [3.59, 5.37, 9.25], [-1.95, 10.53, 9.63], [1.87, 3.52, 9.49], [-6.78, 7.11, 10.78], [3.5, 5.2, 11.85], [-3.57, 9.02, 12.09], [1.73, 3.62, 12.01], [-1.79, 10.65, 12.01], [0.01, 9.0, 12.11], [-0.0, 12.27, 12.1], [3.53, 7.06, 13.27], [-1.63, 10.59, 14.42], [1.63, 3.53, 14.42], [-0.0, 5.29, 14.52], [0.0, 1.76, 14.52], [1.63, 7.06, 14.61], [5.42, 7.06, 14.61], [3.53, 3.53, 15.76], [-0.0, 8.69, 16.92], [-0.0, 12.48, 16.92], [5.29, 7.06, 17.01], [1.76, 7.06, 17.01], [3.53, 5.42, 17.1], [-3.53, 8.69, 17.1], [-0.0, 10.59, 18.26], [1.89, 7.06, 19.42], [5.16, 7.06, 19.42], [-3.53, 8.82, 19.51], [3.53, 5.29, 19.51], [-1.89, 10.59, 19.6], [1.89, 3.53, 19.6], [-0.0, 7.06, 20.76], [3.51, 5.18, 21.92], [-3.55, 8.95, 21.95], [1.75, 3.55, 22.04], [-1.82, 10.59, 22.01], [-0.03, 1.92, 22.04], [0.0, 5.22, 22.18], [3.54, 7.08, 23.19], [-1.65, 10.59, 24.42], [1.61, 3.56, 24.47], [0.01, 5.33, 24.62], [0.02, 1.72, 24.35], [1.71, 7.1, 24.72], [5.32, 7.04, 24.72], [3.56, 4.16, 25.8], [0.24, 5.19, 27.29], [3.48, 7.19, 26.33], [-3.68, 9.16, 27.47], [-0.55, 8.74, 6.55], [-1.65, 7.12, 7.42], [-2.92, 5.44, 6.99], [-0.07, 9.86, 8.4], [-5.08, 7.12, 9.24], [-1.85, 7.16, 9.67], [3.44, 8.8, 9.84], [-3.47, 5.37, 9.25], [-1.95, 3.47, 9.63], [1.87, 10.58, 9.49], [0.28, 7.11, 10.78], [-3.56, 5.2, 11.85], [3.48, 9.02, 12.09], [1.73, 10.67, 12.01], [-1.79, 3.6, 12.01], [0.01, 1.94, 12.11], [-0.0, 5.22, 12.1], [-3.53, 7.06, 13.27], [-1.63, 3.53, 14.42], [1.63, 10.59, 14.42], [-0.0, 12.35, 14.52], [-0.0, 8.82, 14.52], [-5.42, 7.06, 14.61], [-1.63, 7.06, 14.61], [3.53, 10.59, 15.76], [-0.0, 1.63, 16.92], [-0.0, 5.42, 16.92], [-1.76, 7.06, 17.01], [-5.29, 7.06, 17.01], [-3.53, 5.42, 17.1], [3.53, 8.69, 17.1], [-0.0, 3.53, 18.26], [-5.16, 7.06, 19.42], [-1.89, 7.06, 19.42], [3.53, 8.82, 19.51], [-3.53, 5.29, 19.51], [-1.89, 3.53, 19.6], [1.89, 10.59, 19.6], [-7.06, 7.06, 20.76], [-3.51, 5.22, 21.97], [3.56, 8.96, 21.89], [1.8, 10.61, 21.95], [-1.77, 3.6, 22.02], [-0.03, 8.97, 21.99], [-0.02, 12.22, 22.06], [-3.48, 7.13, 23.47], [-1.59, 3.49, 24.46], [1.68, 10.47, 24.25], [0.04, 12.39, 24.41], [-0.01, 8.78, 24.27], [-5.49, 7.12, 24.68], [-1.53, 7.13, 24.91], [3.53, 10.05, 25.68], [0.44, 11.73, 26.58], [-4.39, 4.85, 27.31], [-0.7, 1.55, 27.46], [1.14, 6.8, 41.45], [1.64, 10.84, 41.45], [-0.64, 5.01, 40.75], [-3.62, 5.55, 40.76], [3.52, 5.67, 40.38], [2.78, 8.45, 40.38], [1.7, 3.82, 40.05], [-2.43, 3.22, 40.05], [5.65, 7.78, 39.03], [0.67, 6.33, 39.03], [-0.37, 3.52, 38.36], [-2.13, 5.29, 38.36], [3.16, 7.06, 38.31], [1.39, 8.82, 38.31], [-1.11, 8.08, 37.65], [3.9, 9.55, 37.64], [-4.19, 4.99, 36.74], [-0.07, 5.58, 36.74], [1.06, 10.25, 36.21], [1.73, 7.39, 36.21], [-1.8, 3.86, 35.75], [1.06, 3.19, 35.75], [3.45, 9.14, 35.2], [2.87, 4.96, 35.2], [0.33, 5.99, 34.33], [5.99, 8.12, 34.33], [1.4, 8.82, 33.61], [3.16, 7.05, 33.62], [-2.14, 5.29, 33.61], [-0.37, 3.53, 33.61], [4.22, 9.88, 32.89], [-1.43, 7.75, 32.91], [1.1, 6.74, 31.98], [1.67, 10.87, 32.06], [-0.71, 4.96, 31.46], [-3.55, 5.61, 31.48], [3.52, 5.64, 30.98], [2.77, 8.49, 30.96], [1.72, 3.84, 30.47], [-2.47, 3.22, 30.44], [5.61, 7.77, 29.61], [0.64, 6.36, 29.46], [-0.34, 3.5, 28.95], [-2.13, 5.29, 28.87], [3.11, 7.06, 28.84], [1.34, 8.84, 28.68], [-1.2, 8.21, 28.33], [3.81, 9.39, 28.16], [-2.39, 10.33, 41.45], [5.17, 7.31, 41.45], [-4.17, 8.54, 40.75], [-0.09, 2.02, 40.76], [-0.01, 9.19, 40.38], [-0.75, 11.98, 40.38], [-1.83, 7.35, 40.05], [-5.96, 6.75, 40.05], [2.12, 11.31, 39.03], [-2.86, 9.86, 39.03], [-3.9, 7.05, 38.36], [1.4, 1.76, 38.36], [-0.37, 10.59, 38.31], [4.92, 5.29, 38.31], [2.42, 4.55, 37.65], [0.37, 13.08, 37.64], [-0.66, 1.46, 36.74], [-3.6, 9.11, 36.74], [4.59, 6.72, 36.21], [-1.8, 10.92, 36.21], [-5.33, 7.39, 35.75], [-2.47, 6.72, 35.75], [-0.08, 12.67, 35.2], [-0.66, 8.49, 35.2], [-3.2, 9.52, 34.33], [2.46, 11.65, 34.33], [4.92, 5.29, 33.61], [-0.37, 10.58, 33.62], [1.39, 1.76, 33.61], [-3.9, 7.05, 33.61], [-6.36, 6.36, 32.95], [2.09, 4.22, 32.9], [-2.4, 10.29, 32.04], [5.21, 7.35, 32.04], [-4.2, 8.51, 31.5], [-0.04, 2.1, 31.52], [-0.02, 9.15, 30.97], [-0.7, 12.03, 30.98], [-1.78, 7.3, 30.5], [-5.88, 6.74, 30.59], [2.07, 11.24, 29.73], [-2.78, 9.93, 29.58], [-3.86, 7.01, 28.95], [1.39, 1.7, 28.99], [-0.36, 10.61, 28.82], [4.93, 5.33, 28.8], [2.57, 4.67, 28.21], [0.31, 13.22, 28.41]], "relaxed_positions_A": [[-0.55, 1.68, 6.55], [5.41, 7.12, 7.42], [4.13, 5.44, 6.99], [-0.07, 2.8, 8.4], [1.98, 7.12, 9.24], [5.21, 7.16, 9.67], [-3.62, 8.8, 9.84], [3.59, 5.37, 9.25], [-1.95, 10.53, 9.63], [1.87, 3.52, 9.49], [-6.78, 7.11, 10.78], [3.5, 5.2, 11.85], [-3.57, 9.02, 12.09], [1.73, 3.62, 12.01], [-1.79, 10.65, 12.01], [0.01, 9.0, 12.11], [-0.0, 12.27, 12.1], [3.53, 7.06, 13.27], [-1.63, 10.59, 14.42], [1.63, 3.53, 14.42], [0.0, 5.29, 14.52], [0.0, 1.76, 14.52], [1.63, 7.06, 14.61], [5.42, 7.06, 14.61], [3.53, 3.53, 15.76], [0.0, 8.69, 16.92], [0.0, 12.48, 16.92], [5.29, 7.06, 17.01], [1.76, 7.06, 17.01], [3.53, 5.42, 17.1], [-3.53, 8.69, 17.1], [0.0, 10.59, 18.26], [1.89, 7.06, 19.42], [5.16, 7.06, 19.42], [-3.53, 8.82, 19.51], [3.53, 5.29, 19.51], [-1.89, 10.59, 19.6], [1.89, 3.53, 19.6], [0.0, 7.06, 20.76], [3.5, 5.17, 21.92], [-3.55, 8.95, 21.95], [1.75, 3.54, 22.05], [-1.82, 10.59, 22.02], [-0.03, 1.91, 22.05], [0.0, 5.21, 22.16], [3.52, 7.07, 23.19], [-1.65, 10.59, 24.42], [1.59, 3.55, 24.49], [-0.01, 5.33, 24.6], [-0.01, 1.72, 24.38], [1.7, 7.09, 24.73], [5.29, 7.02, 24.74], [3.55, 4.11, 25.8], [0.21, 5.24, 27.32], [3.44, 7.08, 26.37], [-3.64, 9.16, 27.47], [-0.55, 8.74, 6.55], [-1.65, 7.12, 7.42], [-2.92, 5.44, 6.99], [-0.07, 9.86, 8.4], [-5.08, 7.12, 9.24], [-1.85, 7.16, 9.67], [3.44, 8.8, 9.84], [-3.47, 5.37, 9.25], [-1.95, 3.47, 9.63], [1.87, 10.58, 9.49], [0.28, 7.11, 10.78], [-3.56, 5.2, 11.85], [3.48, 9.02, 12.09], [1.73, 10.67, 12.01], [-1.79, 3.6, 12.01], [0.01, 1.94, 12.11], [-0.0, 5.22, 12.1], [-3.53, 7.06, 13.27], [-1.63, 3.53, 14.42], [1.63, 10.59, 14.42], [0.0, 12.35, 14.52], [0.0, 8.82, 14.52], [-5.42, 7.06, 14.61], [-1.63, 7.06, 14.61], [3.53, 10.59, 15.76], [0.0, 1.63, 16.92], [0.0, 5.42, 16.92], [-1.76, 7.06, 17.01], [-5.29, 7.06, 17.01], [-3.53, 5.42, 17.1], [3.53, 8.69, 17.1], [0.0, 3.53, 18.26], [-5.16, 7.06, 19.42], [-1.89, 7.06, 19.42], [3.53, 8.82, 19.51], [-3.53, 5.29, 19.51], [-1.89, 3.53, 19.6], [1.89, 10.59, 19.6], [-7.06, 7.06, 20.76], [-3.52, 5.21, 21.96], [3.55, 8.95, 21.88], [1.79, 10.6, 21.96], [-1.77, 3.58, 22.03], [-0.03, 8.96, 21.99], [-0.03, 12.22, 22.07], [-3.5, 7.12, 23.45], [-1.61, 3.5, 24.46], [1.67, 10.46, 24.26], [0.02, 12.39, 24.42], [-0.03, 8.78, 24.28], [-5.51, 7.11, 24.68], [-1.54, 7.12, 24.87], [3.52, 9.99, 25.69], [0.45, 11.72, 26.59], [-4.37, 4.81, 27.33], [-0.66, 1.58, 27.45], [1.15, 6.82, 41.46], [1.66, 10.86, 41.46], [-0.62, 5.03, 40.76], [-3.6, 5.57, 40.76], [3.54, 5.68, 40.39], [2.8, 8.47, 40.39], [1.72, 3.84, 40.06], [-2.42, 3.24, 40.06], [5.67, 7.8, 39.04], [0.68, 6.35, 39.04], [-0.35, 3.54, 38.37], [-2.11, 5.31, 38.36], [3.17, 7.08, 38.32], [1.41, 8.84, 38.32], [-1.09, 8.1, 37.66], [3.91, 9.57, 37.65], [-4.18, 5.01, 36.75], [-0.05, 5.6, 36.75], [1.08, 10.27, 36.22], [1.74, 7.41, 36.22], [-1.78, 3.88, 35.76], [1.07, 3.21, 35.76], [3.47, 9.16, 35.2], [2.89, 4.98, 35.21], [0.35, 6.01, 34.34], [6.0, 8.14, 34.33], [1.41, 8.83, 33.61], [3.18, 7.07, 33.63], [-2.12, 5.31, 33.62], [-0.35, 3.54, 33.62], [4.24, 9.92, 32.91], [-1.42, 7.77, 32.9], [1.12, 6.76, 32.0], [1.67, 10.88, 32.08], [-0.7, 4.99, 31.48], [-3.54, 5.63, 31.51], [3.55, 5.67, 30.98], [2.8, 8.5, 30.99], [1.74, 3.84, 30.47], [-2.42, 3.25, 30.46], [5.65, 7.79, 29.62], [0.67, 6.4, 29.48], [-0.31, 3.51, 28.96], [-2.09, 5.3, 28.89], [3.13, 7.09, 28.87], [1.4, 8.87, 28.71], [-1.15, 8.27, 28.39], [3.85, 9.41, 28.19], [-2.38, 10.34, 41.46], [5.19, 7.33, 41.46], [-4.15, 8.56, 40.76], [-0.08, 2.04, 40.76], [0.01, 9.21, 40.39], [-0.73, 12.0, 40.39], [-1.81, 7.37, 40.06], [-5.95, 6.76, 40.06], [2.14, 11.33, 39.04], [-2.84, 9.88, 39.04], [-3.88, 7.07, 38.37], [1.41, 1.78, 38.36], [-0.35, 10.61, 38.32], [4.94, 5.31, 38.32], [2.44, 4.57, 37.66], [0.38, 13.1, 37.65], [-0.65, 1.48, 36.75], [-3.58, 9.12, 36.75], [4.61, 6.74, 36.22], [-1.79, 10.94, 36.22], [-5.31, 7.41, 35.76], [-2.46, 6.74, 35.76], [-0.06, 12.69, 35.2], [-0.64, 8.51, 35.21], [-3.18, 9.54, 34.34], [2.47, 11.67, 34.33], [4.94, 5.31, 33.61], [-0.35, 10.6, 33.63], [1.41, 1.78, 33.62], [-3.88, 7.07, 33.62], [-6.34, 6.37, 32.95], [2.09, 4.23, 32.92], [-2.4, 10.31, 32.05], [5.22, 7.38, 32.06], [-4.18, 8.53, 31.53], [-0.01, 2.13, 31.53], [-0.06, 9.14, 30.99], [-0.69, 12.05, 31.01], [-1.82, 7.32, 30.5], [-5.84, 6.77, 30.6], [2.11, 11.25, 29.76], [-2.76, 9.95, 29.59], [-3.84, 7.0, 28.93], [1.41, 1.7, 28.98], [-0.29, 10.65, 28.82], [4.95, 5.36, 28.81], [2.57, 4.72, 28.21], [0.36, 13.21, 28.43]], "largest_force_eV_per_A": 0.065}, "notes_on_the_results": {"warnings": ["ZnAl₂S₄'s bare levels, and so the dipole, are those of its partly filled plane, and may be far from a real surface's. So may the line-up, where the crystals hardly bond.", "The joined cell has rearranged, moving an atom of S in ZnAl₂S₄ by 2.9 Å, and another search could end elsewhere.", "The crystals have begun to react or mix, and the values include that. These atoms have lost at least half of their shortest bonds to their own crystal, and are bonded to the other: 3 S of ZnAl₂S₄ (from Al to Mo) and 1 Al of ZnAl₂S₄ (from S to Mo).", "Alone, the slab of ZnAl₂S₄ has rearranged, moving an atom of S by 3.6 Å. Its bare levels are that slab's, and the work is measured against it.", "The method joins the film to the table's slab again only where under 0.5 J/m² of work is left, so this joined cell is the search's own, and may not be the lowest. A lower one would have a higher work, and could have another line-up and dipole.", "The comparison with measurements had each search's own bare slabs and joined cell, so it doesn't test a work that is found this way."]}, "run_times": ["structure search with the learned potential PET-MAD and D3 (208 atoms): 1,228 s on 16 vCPUs (AMD EPYC).", "r²SCAN+rVV10 potentials and edges of a bulk crystal in our DFT code (14 atoms): 11 s on 16 vCPUs (Intel Xeon).", "HSE06 band edges of a bulk crystal in our DFT code (14 atoms): 12 s on 16 vCPUs (AMD EPYC).", "r²SCAN+rVV10 relaxation of a slab in our DFT code, 7 runs (96 to 208 atoms): 89 to 908 s each on 16 vCPUs (AMD EPYC, Intel Xeon).", "r²SCAN+rVV10 single point of a slab in our DFT code, 3 runs (208 atoms): 226 to 321 s each on 60 vCPUs (AMD EPYC).", "r²SCAN+rVV10 single point of a slab in our DFT code, 4 runs (96 to 112 atoms): 86 to 130 s each on 16 vCPUs (AMD EPYC).", "r²SCAN+rVV10 single point of the table's slab in our DFT code (112 atoms): 133 s on 16 vCPUs (AMD EPYC).", "HSE06 band edges of ZnAl₂S₄, at listed points and over the zone, in our DFT code (14 atoms): 23 s on 16 vCPUs (Intel Xeon)."]}